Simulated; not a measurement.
{"material": "Fm-3m TaC(100) on R-3m Ge₄As₂Te₇(0001)", "family": "metals on semiconductors and insulators", "design": {"substrate": "Ge4As2Te7", "film": "TaC", "fit": 1}, "method": "One abrupt interface between two stoichiometric slabs in vacuum, at 0 K, with the film strained to the substrate. Indices are on the axes of each space group's standard setting. Each crystal was relaxed beforehand in r²SCAN+rVV10 in VASP. The learned potential PET-MAD ranked its faces and endings, and with D3 chose the arrangement, and but for magnetic metals and some other magnets set the film's thinning and inner displacements and each slab's far face, which DFT holds as they are. r²SCAN+rVV10 in our DFT code (PAW, 480 eV, dipole correction) relaxed up to 6 Å on each side of the interface, and the same atoms of each slab alone, for up to three pairs of endings. The values are those of the pair with the highest work of separation less the cost of its two cuts, which is the potential's less what the bare slabs gain in DFT. Band edges are those of the unstrained bulk crystals in HSE06, plus any spin–orbit shift, lined up by the atoms' potentials in each slab's middle, and followed to the interface along any field there. The spin–orbit shifts of Ge₄As₂Te₇ are HSE06's own, on that build. They're how far the whole zone's edges move, against the mean potential, when the coupling is turned on.", "check_against_measurements": {"summary": "The barriers were compared with published measurements on 249 pairs, whatever face was measured and with a pair's two barriers related by its measured gap, and were 0.45 eV off for electrons and 0.53 for holes (root mean square), with the largest misses on wide gaps. Their differences between two substrates under one metal beat predicting none, though for electrons only narrowly without the gaps of over 5 eV, but those between two metals on one substrate didn't: they were 0.44 eV off against 0.38, though 70% of those measured at 0.2 eV or more had the right sign. The works were compared with those of 62 pairs, mostly from liquid drops on ceramics or glass and then raised by 28% (the median by which the solid metals' calculated surface energies exceed their liquids' measured surface tensions), and were 0.76 J/m² too high on average, most of all on nitrides, SiC and diamond, and their differences were worse than predicting none (1.04 against 0.54 J/m²). The dipole is unchecked. Where two metals' barriers were calculated to differ by 0.65 eV or more, the measured difference was typically a third of that, so a ranking of metals is the calculation's, and may not hold in real contacts. The 25 electron barriers that were calculated at 0.6 eV or less, with 1.5 eV or more for holes, were 0.5 eV too low on average. About a fifth of the library was added after this comparison: most of its magnets, ordered alloys and semimetals, every crystal of over 24 atoms, and those with Pr, Nd or a noble gas. Eleven electron barriers with those metals, seven of them Cr's, were then 0.77 eV off, or 0.43 without Cr on BN, which was 2.2 eV too low. Three more were stopped unfinished.", "properties": {"electron barrier": {"bar": "missed, with an error in a change of substrate of 0.63 eV, against a bar of 0.40 and 1.31 for predicting no change", "least_change_taken_as_resolved": "0.65 eV"}, "hole barrier": {"bar": "missed, with an error in a change of substrate of 0.80 eV, against a bar of 0.40 and 1.71 for predicting no change", "least_change_taken_as_resolved": "0.8 eV"}}, "failed": {"a barrier's change between two metals on one substrate": "an error of 0.44 eV, against a bar of 0.40 and 0.38 for predicting no change", "work of separation": "an error in a change of 1.04 J/m², against a bar of 0.45 and 0.54 for predicting no change"}}, "known_limit": "Against measurements of liquid metals on crystals with a gap, this method's works of separation did worse than predicting no change. They are those of ideal, clean faces, and can be many times the measured ones, above all on diamond, SiC and nitrides. Our DFT code often warns that a k-mesh, which is shifted off Γ, lacks the crystal's symmetry. For 107 bulk crystals with that warning, the HSE06 gaps were within 0.1 eV of VASP's. Its effect on the slabs is untested.", "warnings": ["Nothing tests how far the two crystals would react in time, or whether this interface could be grown. Other faces, endings or oxygen contents can give very different values."], "caution": "Some of these results are doubtful; see the notes after them.", "substrate": {"formula": "Ge4As2Te7", "space_group": "R-3m", "lattice_lengths_A": [4.142, 4.142, 70.963], "face": "(0001)", "cells_in_the_ending": 1, "outer_planes_before_relaxing": "Te, As at 1.5 Å", "on_the_relaxed_bare_face": "each element's outermost atom lies at a depth of 0.0 Å for Te, 1.5 Å for As and 5.0 Å for Ge", "hse06_gap_eV": 0.12, "r2scan_rvv10_gap_without_spin_orbit_coupling_eV": 0.11, "spin_orbit_coupling_included": true, "bare_ionisation_energy_eV": 4.47, "bare_electron_affinity_eV": 4.35}, "film": {"formula": "TaC", "space_group": "Fm-3m", "lattice_lengths_A": [4.455, 4.455, 4.455], "face": "(100)", "cells_in_the_ending": 1, "outer_planes_before_relaxing": "TaC, TaC at 2.2 Å", "on_the_relaxed_bare_face": "each element's outermost atom lies at a depth of 0.0 Å for C and 0.2 Å for Ta", "note": "The lattice lengths are the unstrained crystal's, and the bare levels the strained film's.", "bare_work_function_eV": 3.69}, "fit": "12 cells of TaC(100) on 8 of Ge₄As₂Te₇(0001), with [01-3] along [10-10], in 118.9 Å² and 248 atoms; the film is strained by +4.7% and −4.6% in the plane and +0.1% along its normal", "values": {"electron_barrier_eV": -0.09, "hole_barrier_eV": 0.22, "work_of_separation_J_per_m2": 0.72, "shortest_distance_across_A": 2.98, "interface_dipole_eV": -0.57}, "standard_errors": {"electron_barrier_eV": 0.2, "hole_barrier_eV": 0.2, "interface_dipole_eV": 0.2}, "definitions": {"electron_barrier_eV": "The substrate's conduction edge less the Fermi level.", "hole_barrier_eV": "The Fermi level less the substrate's valence edge.", "work_of_separation_J_per_m2": "The energy to part the interface into two relaxed slabs, with the film still strained.", "shortest_distance_across_A": "The shortest distance between an atom of the substrate and one of the film.", "interface_dipole_eV": "How far joining raises the film's levels against the substrate's, from where a common vacuum level puts them.", "standard_errors": "Rough allowances for tied endings, a field in a slab, charge in r²SCAN's bands or a semimetal's gap on the k-mesh. They aren't statistical, and leave out the method's own error."}, "search": ["the learned potential PET-MAD, with D3's dispersion, relaxed 32 placings, and has a work of separation of 0.73 J/m² for this one", "Ge₄As₂Te₇ ends, before relaxing and in one cell of its face, in Te, As at 1.5 Å", "TaC ends, before relaxing and in one cell of its face, in TaC, TaC at 2.2 Å"], "other_endings": [], "bonding": "shortest distance across 2.98 Å (C–Te, the film's atom first); contacts within 1.17 times their covalent radii and 0.7 Å of both atoms' shortest: Ta–Te 7.6 per nm² at 3.00–3.60 Å", "structure": {"cell_A": [[0.0, 7.175, 0.0], [-16.569, 0.0, 0.0], [0.0, 0.0, 48.0]], "symbols": "Te As Te Ge Te Ge Te Ge Te Ge Te As Te Te As Te Ge Te Ge Te Ge Te Ge Te As Te Te As Te Ge Te Ge Te Ge Te Ge Te As Te Te As Te Ge Te Ge Te Ge Te Ge Te As Te Te As Te Ge Te Ge Te Ge Te Ge Te As Te Te As Te Ge Te Ge Te Ge Te Ge Te As Te Te As Te Ge Te Ge Te Ge Te Ge Te As Te Te As Te Ge Te Ge Te Ge Te Ge Te As Te Ta C Ta C Ta C Ta C Ta C Ta C Ta C Ta C Ta C Ta C Ta C Ta C Ta C Ta C Ta C Ta C Ta C Ta C Ta C Ta C Ta C Ta C Ta C Ta C Ta C Ta C Ta C Ta C Ta C Ta C Ta C Ta C Ta C Ta C Ta C Ta C Ta C Ta C Ta C Ta C Ta C Ta C Ta C Ta C Ta C Ta C Ta C Ta C Ta C Ta C Ta C Ta C Ta C Ta C Ta C Ta C Ta C Ta C Ta C Ta C Ta C Ta C Ta C Ta C Ta C Ta C Ta C Ta C Ta C Ta C Ta C Ta C", "substrate_atoms": 104, "positions_from_the_learned_potential_A": [[-8.28, 0.0, 6.63], [-12.43, 2.39, 8.17], [-10.35, 1.2, 10.0], [-12.43, 0.0, 11.67], [-12.43, 2.39, 13.46], [-10.36, 1.2, 15.18], [-12.43, 0.0, 16.94], [-12.43, 2.39, 18.7], [-10.36, 1.2, 20.41], [-10.36, 3.59, 22.21], [-12.5, 2.41, 23.93], [-10.43, 1.12, 25.8], [-14.42, 3.72, 27.34], [-10.35, 3.59, 6.63], [-14.5, 5.98, 8.17], [-12.42, 4.78, 10.0], [-14.5, 3.59, 11.67], [-14.5, 5.98, 13.46], [-12.43, 4.78, 15.18], [-14.5, 3.59, 16.94], [-14.5, 5.98, 18.7], [-12.43, 4.78, 20.41], [-12.43, 7.17, 22.21], [-14.51, 6.02, 23.91], [-12.46, 4.64, 25.71], [-16.52, 6.97, 27.3], [-4.14, 0.0, 6.63], [-8.28, 2.39, 8.17], [-6.21, 1.2, 10.0], [-8.28, 0.0, 11.67], [-8.28, 2.39, 13.46], [-6.21, 1.2, 15.18], [-8.28, 0.0, 16.94], [-8.28, 2.39, 18.7], [-6.21, 1.2, 20.41], [-6.21, 3.59, 22.21], [-8.26, 2.37, 23.95], [-6.22, 1.5, 25.63], [-10.48, 3.55, 27.29], [-6.21, 3.59, 6.63], [-10.35, 5.98, 8.17], [-8.28, 4.78, 10.0], [-10.36, 3.59, 11.67], [-10.36, 5.98, 13.46], [-8.28, 4.78, 15.18], [-10.36, 3.59, 16.94], [-10.36, 5.98, 18.7], [-8.28, 4.78, 20.41], [-8.28, 7.17, 22.21], [-10.37, 6.0, 23.87], [-8.33, 4.93, 25.7], [-12.48, 0.06, 27.28], [-16.57, 0.0, 6.63], [-4.14, 2.39, 8.17], [-2.07, 1.2, 10.0], [-4.14, 0.0, 11.67], [-4.14, 2.39, 13.46], [-2.07, 1.2, 15.18], [-4.14, 0.0, 16.94], [-4.14, 2.39, 18.7], [-2.07, 1.2, 20.41], [-2.07, 3.59, 22.21], [-4.15, 2.4, 24.01], [-2.0, 1.1, 25.82], [-6.25, 3.75, 27.21], [-2.07, 3.59, 6.63], [-6.21, 5.98, 8.17], [-4.14, 4.78, 10.0], [-6.21, 3.59, 11.67], [-6.21, 5.98, 13.46], [-4.14, 4.78, 15.18], [-6.21, 3.59, 16.94], [-6.21, 5.98, 18.7], [-4.14, 4.78, 20.41], [-4.14, 7.17, 22.21], [-6.21, 6.0, 24.01], [-4.2, 4.9, 25.72], [-8.57, 7.09, 27.41], [-12.43, 0.0, 6.63], [-16.57, 2.39, 8.17], [-14.49, 1.2, 10.0], [-16.57, 0.0, 11.67], [-16.57, 2.39, 13.46], [-14.5, 1.2, 15.18], [0.0, 0.0, 16.94], [-16.57, 2.39, 18.7], [-14.5, 1.2, 20.41], [-14.5, 3.59, 22.21], [-16.55, 2.37, 23.81], [-14.43, 1.08, 25.66], [-1.93, 3.44, 27.32], [-14.5, 3.59, 6.63], [-2.07, 5.98, 8.17], [-16.56, 4.78, 10.0], [-2.07, 3.59, 11.67], [-2.07, 5.98, 13.46], [0.0, 4.78, 15.18], [-2.07, 3.59, 16.94], [-2.07, 5.98, 18.7], [-0.0, 4.78, 20.41], [-0.0, 7.17, 22.21], [-2.05, 5.94, 23.88], [-16.51, 4.7, 25.77], [-3.93, 0.03, 27.38], [-4.94, 6.31, 41.15], [-2.87, 0.03, 41.37], [-4.25, 4.22, 39.02], [-4.94, 6.31, 39.09], [-4.94, 6.31, 36.85], [-7.01, 5.41, 36.85], [-4.24, 4.22, 34.63], [-4.94, 6.31, 34.66], [-4.92, 6.31, 32.48], [-4.25, 4.21, 32.41], [-4.28, 4.2, 30.35], [-4.98, 6.28, 30.18], [-7.7, 0.33, 41.15], [-5.63, 1.23, 41.37], [-7.01, 5.41, 39.02], [-7.7, 0.33, 39.09], [-7.7, 0.33, 36.85], [-9.78, 6.61, 36.85], [-7.02, 5.41, 34.64], [-7.71, 0.33, 34.66], [-7.73, 0.32, 32.48], [-7.01, 5.41, 32.42], [-7.0, 5.41, 30.36], [-7.66, 0.35, 30.2], [-6.32, 3.32, 41.15], [-4.25, 4.21, 41.37], [-5.63, 1.23, 39.02], [-6.32, 3.32, 39.09], [-6.32, 3.32, 36.85], [-8.39, 2.42, 36.85], [-5.63, 1.23, 34.64], [-6.32, 3.32, 34.67], [-6.32, 3.32, 32.5], [-5.63, 1.22, 32.42], [-5.64, 1.23, 30.36], [-6.33, 3.3, 30.22], [-10.46, 1.53, 41.15], [-8.39, 2.42, 41.37], [-9.77, 6.61, 39.02], [-10.46, 1.53, 39.09], [-10.47, 1.53, 36.85], [-12.54, 0.63, 36.85], [-9.79, 6.61, 34.62], [-10.47, 1.52, 34.64], [-10.49, 1.51, 32.42], [-9.78, 6.61, 32.37], [-9.74, 6.61, 30.25], [-10.44, 1.51, 30.12], [-9.08, 4.52, 41.15], [-7.01, 5.41, 41.37], [-8.39, 2.42, 39.02], [-9.08, 4.51, 39.09], [-9.09, 4.52, 36.85], [-11.16, 3.62, 36.85], [-8.4, 2.42, 34.63], [-9.09, 4.51, 34.65], [-9.12, 4.52, 32.45], [-8.4, 2.42, 32.41], [-8.37, 2.43, 30.35], [-9.04, 4.51, 30.14], [-14.61, 6.91, 41.15], [-12.54, 0.63, 41.37], [-13.92, 4.81, 39.02], [-14.61, 6.91, 39.09], [-14.61, 6.91, 36.85], [-0.11, 6.01, 36.85], [-13.92, 4.82, 34.6], [-14.61, 6.91, 34.63], [-14.59, 6.89, 32.42], [-13.92, 4.8, 32.35], [-13.94, 4.79, 30.25], [-14.61, 6.9, 30.1], [-13.22, 2.72, 41.15], [-11.15, 3.62, 41.37], [-12.54, 0.63, 39.02], [-13.23, 2.72, 39.09], [-13.23, 2.72, 36.85], [-15.3, 1.83, 36.85], [-12.54, 0.63, 34.6], [-13.23, 2.72, 34.63], [-13.2, 2.72, 32.42], [-12.54, 0.62, 32.35], [-12.54, 0.61, 30.22], [-13.22, 2.7, 30.1], [-11.84, 5.71, 41.15], [-9.77, 6.61, 41.37], [-11.15, 3.62, 39.02], [-11.84, 5.71, 39.09], [-11.85, 5.71, 36.85], [-13.92, 4.82, 36.85], [-11.16, 3.62, 34.6], [-11.85, 5.71, 34.63], [-11.84, 5.7, 32.4], [-11.15, 3.61, 32.35], [-11.14, 3.61, 30.22], [-11.83, 5.68, 30.09], [-0.8, 0.93, 41.15], [-15.3, 1.82, 41.37], [-0.11, 6.01, 39.02], [-0.8, 0.93, 39.09], [-0.8, 0.93, 36.85], [-2.87, 0.03, 36.85], [-0.11, 6.01, 34.61], [-0.8, 0.93, 34.64], [-0.82, 0.93, 32.42], [-0.1, 6.02, 32.36], [-0.11, 6.05, 30.25], [-0.82, 0.96, 30.12], [-15.99, 3.92, 41.15], [-13.92, 4.81, 41.37], [-15.3, 1.82, 39.02], [-15.99, 3.92, 39.09], [-15.99, 3.92, 36.85], [-1.49, 3.02, 36.85], [-15.29, 1.83, 34.61], [-15.99, 3.92, 34.64], [-16.01, 3.93, 32.42], [-15.3, 1.83, 32.38], [-15.3, 1.83, 30.31], [-16.01, 3.92, 30.12], [-3.56, 2.12, 41.15], [-1.49, 3.02, 41.37], [-2.87, 0.03, 39.02], [-3.56, 2.12, 39.09], [-3.56, 2.12, 36.85], [-5.63, 1.23, 36.85], [-2.86, 0.03, 34.62], [-3.56, 2.12, 34.65], [-3.53, 2.12, 32.45], [-2.87, 0.03, 32.37], [-2.91, 0.01, 30.25], [-3.59, 2.13, 30.15], [-2.18, 5.11, 41.15], [-0.11, 6.01, 41.37], [-1.49, 3.02, 39.02], [-2.18, 5.11, 39.09], [-2.18, 5.11, 36.85], [-4.25, 4.22, 36.85], [-1.49, 3.02, 34.61], [-2.18, 5.11, 34.64], [-2.16, 5.12, 32.43], [-1.49, 3.03, 32.37], [-1.5, 3.04, 30.23], [-2.2, 5.14, 30.12]], "relaxed_positions_A": [[-8.28, 0.0, 6.63], [-12.43, 2.39, 8.17], [-10.35, 1.2, 10.0], [-12.43, 0.0, 11.67], [-12.43, 2.39, 13.46], [-10.36, 1.2, 15.18], [-12.43, 0.0, 16.94], [-12.43, 2.39, 18.7], [-10.36, 1.2, 20.41], [-10.36, 3.59, 22.21], [-12.48, 2.4, 23.9], [-10.46, 1.16, 25.89], [-14.44, 3.71, 27.35], [-10.35, 3.59, 6.63], [-14.5, 5.98, 8.17], [-12.42, 4.78, 10.0], [-14.5, 3.59, 11.67], [-14.5, 5.98, 13.46], [-12.43, 4.78, 15.18], [-14.5, 3.59, 16.94], [-14.5, 5.98, 18.7], [-12.43, 4.78, 20.41], [-12.43, 7.17, 22.21], [-14.5, 6.02, 23.89], [-12.46, 4.61, 25.71], [-16.53, 6.97, 27.31], [-4.14, 0.0, 6.63], [-8.28, 2.39, 8.17], [-6.21, 1.2, 10.0], [-8.28, 0.0, 11.67], [-8.28, 2.39, 13.46], [-6.21, 1.2, 15.18], [-8.28, 0.0, 16.94], [-8.28, 2.39, 18.7], [-6.21, 1.2, 20.41], [-6.21, 3.59, 22.21], [-8.26, 2.41, 23.91], [-6.19, 1.59, 25.55], [-10.47, 3.55, 27.31], [-6.21, 3.59, 6.63], [-10.35, 5.98, 8.17], [-8.28, 4.78, 10.0], [-10.36, 3.59, 11.67], [-10.36, 5.98, 13.46], [-8.28, 4.78, 15.18], [-10.36, 3.59, 16.94], [-10.36, 5.98, 18.7], [-8.28, 4.78, 20.41], [-8.28, 7.17, 22.21], [-10.36, 5.99, 23.85], [-8.3, 5.03, 25.68], [-12.5, 0.05, 27.27], [-16.57, 0.0, 6.63], [-4.14, 2.39, 8.17], [-2.07, 1.2, 10.0], [-4.14, 0.0, 11.67], [-4.14, 2.39, 13.46], [-2.07, 1.2, 15.18], [-4.14, 0.0, 16.94], [-4.14, 2.39, 18.7], [-2.07, 1.2, 20.41], [-2.07, 3.59, 22.21], [-4.16, 2.42, 23.98], [-1.97, 1.11, 25.89], [-6.19, 3.86, 27.26], [-2.07, 3.59, 6.63], [-6.21, 5.98, 8.17], [-4.14, 4.78, 10.0], [-6.21, 3.59, 11.67], [-6.21, 5.98, 13.46], [-4.14, 4.78, 15.18], [-6.21, 3.59, 16.94], [-6.21, 5.98, 18.7], [-4.14, 4.78, 20.41], [-4.14, 7.17, 22.21], [-6.23, 6.06, 23.98], [-4.24, 5.02, 25.73], [-8.58, 7.13, 27.43], [-12.43, 0.0, 6.63], [-16.57, 2.39, 8.17], [-14.49, 1.2, 10.0], [-16.57, 0.0, 11.67], [-16.57, 2.39, 13.46], [-14.5, 1.2, 15.18], [0.0, 0.0, 16.94], [-16.57, 2.39, 18.7], [-14.5, 1.2, 20.41], [-14.5, 3.59, 22.21], [-16.55, 2.38, 23.79], [-14.41, 1.08, 25.59], [-1.91, 3.42, 27.34], [-14.5, 3.59, 6.63], [-2.07, 5.98, 8.17], [-16.56, 4.78, 10.0], [-2.07, 3.59, 11.67], [-2.07, 5.98, 13.46], [0.0, 4.78, 15.18], [-2.07, 3.59, 16.94], [-2.07, 5.98, 18.7], [0.0, 4.78, 20.41], [0.0, 7.17, 22.21], [-2.06, 5.96, 23.82], [-16.5, 4.7, 25.81], [-3.96, 0.07, 27.4], [-4.93, 6.27, 41.21], [-2.86, -0.01, 41.42], [-4.24, 4.18, 39.07], [-4.93, 6.27, 39.15], [-4.93, 6.27, 36.9], [-7.0, 5.38, 36.9], [-4.26, 4.17, 34.64], [-4.94, 6.27, 34.7], [-4.89, 6.28, 32.5], [-4.24, 4.17, 32.43], [-4.27, 4.16, 30.36], [-4.96, 6.25, 30.22], [-7.69, 0.29, 41.21], [-5.62, 1.19, 41.42], [-7.0, 5.38, 39.07], [-7.69, 0.29, 39.15], [-7.69, 0.29, 36.9], [-9.76, 6.57, 36.9], [-7.01, 5.37, 34.66], [-7.7, 0.3, 34.71], [-7.72, 0.27, 32.5], [-7.01, 5.37, 32.45], [-6.99, 5.36, 30.37], [-7.67, 0.3, 30.25], [-6.31, 3.28, 41.21], [-4.24, 4.18, 41.42], [-5.62, 1.19, 39.07], [-6.31, 3.28, 39.15], [-6.31, 3.28, 36.9], [-8.38, 2.39, 36.9], [-5.64, 1.18, 34.65], [-6.32, 3.28, 34.71], [-6.31, 3.28, 32.51], [-5.63, 1.19, 32.45], [-5.64, 1.18, 30.38], [-6.32, 3.26, 30.25], [-10.45, 1.49, 41.21], [-8.38, 2.38, 41.42], [-9.76, 6.57, 39.07], [-10.45, 1.49, 39.15], [-10.45, 1.49, 36.9], [-12.53, 0.59, 36.9], [-9.76, 6.57, 34.64], [-10.46, 1.49, 34.69], [-10.48, 1.47, 32.46], [-9.77, 6.57, 32.42], [-9.72, 6.58, 30.3], [-10.44, 1.48, 30.19], [-9.07, 4.48, 41.21], [-7.0, 5.37, 41.42], [-8.38, 2.39, 39.07], [-9.07, 4.48, 39.15], [-9.07, 4.48, 36.9], [-11.15, 3.58, 36.9], [-8.38, 2.39, 34.65], [-9.08, 4.48, 34.7], [-9.13, 4.47, 32.48], [-8.39, 2.38, 32.44], [-8.36, 2.4, 30.37], [-9.05, 4.48, 30.2], [-14.59, 6.87, 41.21], [-12.52, 0.59, 41.42], [-13.91, 4.78, 39.07], [-14.6, 6.87, 39.15], [-14.6, 6.87, 36.9], [-0.1, 5.97, 36.9], [-13.93, 4.77, 34.63], [-14.6, 6.87, 34.69], [-14.58, 6.86, 32.46], [-13.91, 4.77, 32.41], [-13.93, 4.75, 30.29], [-14.61, 6.87, 30.18], [-13.21, 2.68, 41.21], [-11.14, 3.58, 41.42], [-12.52, 0.59, 39.07], [-13.21, 2.68, 39.15], [-13.22, 2.69, 36.9], [-15.29, 1.79, 36.9], [-12.54, 0.58, 34.64], [-13.23, 2.68, 34.69], [-13.19, 2.7, 32.45], [-12.53, 0.59, 32.42], [-12.53, 0.57, 30.28], [-13.22, 2.67, 30.19], [-11.83, 5.67, 41.21], [-9.76, 6.57, 41.42], [-11.14, 3.58, 39.07], [-11.83, 5.67, 39.15], [-11.84, 5.67, 36.9], [-13.91, 4.78, 36.9], [-11.16, 3.58, 34.64], [-11.84, 5.67, 34.69], [-11.82, 5.68, 32.45], [-11.15, 3.57, 32.42], [-11.13, 3.57, 30.28], [-11.84, 5.65, 30.17], [-0.79, 0.89, 41.21], [-15.29, 1.79, 41.42], [-0.1, 5.97, 39.07], [-0.79, 0.89, 39.15], [-0.79, 0.89, 36.9], [-2.86, -0.01, 36.9], [-0.09, 5.98, 34.64], [-0.79, 0.89, 34.69], [-0.83, 0.88, 32.46], [-0.1, 5.98, 32.42], [-0.11, 6.02, 30.3], [-0.8, 0.92, 30.19], [-15.98, 3.88, 41.21], [-13.9, 4.78, 41.42], [-15.29, 1.79, 39.07], [-15.98, 3.88, 39.15], [-15.98, 3.88, 36.9], [-1.48, 2.98, 36.9], [-15.29, 1.79, 34.63], [-15.98, 3.88, 34.69], [-16.01, 3.89, 32.46], [-15.29, 1.79, 32.41], [-15.29, 1.79, 30.34], [-15.99, 3.89, 30.19], [-3.55, 2.09, 41.21], [-1.48, 2.98, 41.42], [-2.86, -0.01, 39.07], [-3.55, 2.09, 39.15], [-3.55, 2.09, 36.9], [-5.62, 1.19, 36.9], [-2.87, -0.0, 34.65], [-3.56, 2.09, 34.7], [-3.52, 2.09, 32.48], [-2.86, -0.0, 32.43], [-2.91, -0.02, 30.3], [-3.58, 2.09, 30.2], [-2.17, 5.08, 41.21], [-0.1, 5.97, 41.42], [-1.48, 2.98, 39.07], [-2.17, 5.08, 39.15], [-2.17, 5.08, 36.9], [-4.24, 4.18, 36.9], [-1.47, 2.99, 34.65], [-2.17, 5.08, 34.7], [-2.17, 5.08, 32.47], [-1.48, 2.99, 32.43], [-1.48, 3.0, 30.28], [-2.19, 5.1, 30.19]], "largest_force_eV_per_A": 0.084}, "notes_on_the_results": {"warnings": ["Spin–orbit coupling may close or invert Ge₄As₂Te₇'s gap, so its edges may be out by a few tenths of an eV.", "The Fermi level has reached r²SCAN's own conduction band, whose carriers hold it back, so the barriers are less sure. The edges are read just behind the relaxed atoms.", "A negative barrier's size isn't reliable, since the edges were corrected after the charge had settled, and the k-mesh misses the band's extremum. It means that there is little or no barrier, and that the other is about the gap.", "The comparison with measurements had no search of the whole zone, and took every spin–orbit shift from r²SCAN, so it doesn't test how the edges of Ge₄As₂Te₇ are found here."]}, "run_times": ["structure search with the learned potential PET-MAD and D3 (248 atoms): 257 s on 16 vCPUs (Intel Xeon).", "r²SCAN+rVV10 potentials and edges of a bulk crystal in our DFT code (13 atoms): 8 s on 16 vCPUs (AMD EPYC).", "HSE06 band edges of a bulk crystal in our DFT code (13 atoms): 43 s on 16 vCPUs (AMD EPYC).", "r²SCAN+rVV10 relaxation of a slab in our DFT code, 3 runs (104 to 248 atoms): 151 to 2,605 s each on 16 vCPUs (Intel Xeon).", "r²SCAN+rVV10 single point of a slab in our DFT code (248 atoms): 827 s on 60 vCPUs (Intel Xeon).", "r²SCAN+rVV10 single point of a slab in our DFT code, 2 runs (104 to 144 atoms): 96 to 167 s each on 16 vCPUs (Intel Xeon).", "HSE06 band edges of Ge₄As₂Te₇, at listed points and over the zone, in our DFT code (13 atoms): 103 s on 16 vCPUs (AMD EPYC).", "HSE06 band edges of Ge₄As₂Te₇ over the zone, without and with spin–orbit coupling, each started from r²SCAN, in our DFT code (13 atoms): 436 s on 16 vCPUs (Intel Xeon)."]}